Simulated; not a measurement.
{"series": "Pairs of Sn on a site of C with a defect between the sites in diamond, at the charge +1", "what_changes": "the partner", "about": "These values are gathered from the members' own records, and the series may have further members that aren't given here. A pair of members is compared in the methods that have both. The methods disagree on it if two put it in opposite orders, each by more than any stated margin, and it's otherwise too close to tell if one is within that margin. Signs are counted likewise. A percentage is null where the mean size is within the margin. Agreement between methods doesn't show that they're right.", "quantities": [{"quantity": "the relaxation volume with the Fermi level tied to the conduction band's edge, in Å³", "methods_and_checks": ["Plane-wave PAW DFT, from supercells' stresses, with each method on its own lattice. Against measurements, and as a share of their mean size, HSE06 missed the volumes of 12 dopants in Si, Ge, GaAs and diamond by 20% on average, the pressure shifts of 16 levels in Si, Ge, GaAs and InP by 19%, and the traceless dipoles of 6 defects in Si and diamond by 26%, with every clear sign right. Most of those levels' shifts are largely the band's own. No other host was checked, and so no oxide or nitride."], "members": [{"member": "an interstitial C", "HSE06": 26.9, "DD-r²SCAN": 27.2, "r²SCAN": 27.7}, {"member": "an interstitial H", "HSE06": 19.5, "DD-r²SCAN": 19.7, "r²SCAN": 20.2}], "agreement": {"margin": 0.7, "all methods": {"on_each_member's_sign": {"agree": 2, "disagree": 0}, "on_each_pair's_order": {"agree": 1, "disagree": 0}}, "DD-r²SCAN against HSE06": {"on_each_member's_sign": {"agree": 2, "disagree": 0}, "on_each_pair's_order": {"agree": 1, "disagree": 0}, "mean_difference": 0.25, "mean_absolute_difference_as_percent_of_the_mean_size": 1.1, "mean_absolute_difference_in_changes_between_members_as_percent_of_their_mean_size": 1.4}, "r²SCAN against HSE06": {"on_each_member's_sign": {"agree": 2, "disagree": 0}, "on_each_pair's_order": {"agree": 1, "disagree": 0}, "mean_difference": 0.75, "mean_absolute_difference_as_percent_of_the_mean_size": 3.2, "mean_absolute_difference_in_changes_between_members_as_percent_of_their_mean_size": 1.4}}}]}